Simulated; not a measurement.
{"formula": "PdPO4·H2O", "space_group": "C2/c", "property": "magnetic ground state among collinear orders", "method": {"name": "r²SCAN", "program": "dft", "known_error": "On insulators without a U in our tests, it told rightly whether a magnet has a net moment or is an antiferromagnet in 124 of 135, missed measured ordered moments by 0.4 μB on average, and gave an order to 9 of 22 that really have none. Its competing phases and elements may have used any of our builds. Put on one zero, their energies agreed within 0.13 meV per atom in nine of ten, but about one magnetic run in fifty ended in another state."}, "notes": ["The moments are spins alone, and a site's is that within a sphere whose radius is about 0.4 of its atom's shortest bond."], "caution": "Some of these results are doubtful; see the notes after them.", "structure": {"cell": {"a": 6.931, "b": 7.553, "c": 7.466, "beta": 112.26}, "sites": [["Pd", "4c", 0.25, 0.25, 0], ["H", "8f", 0.0901, 0.0298, 0.7047], ["P", "4e", 0, 0.4197, 0.25], ["O", "4e", 0, 0.8942, 0.25], ["O", "8f", 0.0161, 0.304, 0.0873], ["O", "8f", 0.1999, 0.4653, 0.8297]], "relaxed_in": "r²SCAN", "starting_structure": "a guess, made by putting other elements into another crystal's structure, and relaxing or resizing it with learned potentials"}, "values": {"magnetic_order": "antiferromagnetic", "kind_of_order_is_decided_in_this_method": true, "net_moment_μB_per_formula_unit": 0.0, "site_moments_μB": {"Pd": [0.57, -0.57]}, "list_of_orders": [{"order": "the ground state's order (spins opposed in all of the Pd–Pd pairs at 3.98 Å and all at 5.15 Å)", "energy_meV_per_magnetic_atom": -36}, {"order": "spins opposed in all of the Pd–Pd pairs at 3.98 Å and half at 5.15 Å", "energy_meV_per_magnetic_atom": -36}, {"order": "spins opposed in all of the Pd–Pd pairs at 3.98 Å and none at 5.15 Å", "energy_meV_per_magnetic_atom": -36}, {"order": "spins opposed in half of the Pd–Pd pairs at 3.98 Å and all at 5.15 Å", "energy_meV_per_magnetic_atom": -19.5}, {"order": "parallel spins", "energy_meV_per_magnetic_atom": 0}]}, "ground_state": {"method": "r²SCAN", "program": "dft", "energy_above_hull_meV_per_atom": 0}, "notes_on_the_results": {"notes": ["By their coarse meshes of k-points, the list's energies can be several meV off.", "Spins are opposed in all of the Pd–Pd pairs at 4.02 Å and in all at 5.13 Å. The spins form alternating (100) layers, 3.2 Å apart.", "This is the lowest state found from nine collinear starts. The list's distances and energies, per Pd, are from rougher runs with fewer k-points, on the structure relaxed from parallel spins. With the two compared states relaxed and with the full k-points, this state lies 43 meV per Pd below parallel spins. The list leaves out further states, from −18.8 up.", "Without a U, the gap in r²SCAN of a compound with moments on an open d shell can be several times too narrow."]}}